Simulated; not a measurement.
{"series": "The size of C on a site of N in crystals with a gap, at the charge +1", "what_changes": "the host", "about": "These values are gathered from the members' own records, and the series may have further members that aren't given here. A pair of members is compared in the methods that have both. The methods disagree on it if two put it in opposite orders, each by more than any stated margin, and it's otherwise too close to tell if one is within that margin. Signs are counted likewise. A percentage is null where the mean size is within the margin. Agreement between methods doesn't show that they're right.", "quantities": [{"quantity": "the relaxation volume with the Fermi level tied to the conduction band's edge, in Å³", "methods_and_checks": ["Plane-wave PAW DFT, from supercells' stresses, with each method on its own lattice. Against measurements, and as a share of their mean size, HSE06 missed the volumes of 12 dopants in Si, Ge, GaAs and diamond by 20% on average, the pressure shifts of 16 levels in Si, Ge, GaAs and InP by 19%, and the traceless dipoles of 6 defects in Si and diamond by 26%, with every clear sign right. Most of those levels' shifts are largely the band's own. No other host was checked, and so no oxide or nitride."], "members": [{"member": "orthorhombic Si2N2O", "HSE06": 12.0, "DD-r²SCAN": 12.5, "HSEsol": 11.7}, {"member": "wurtzite AlN", "HSE06": 11.7, "DD-r²SCAN": 11.8, "r²SCAN": 11.4}, {"member": "zinc-blende BN", "note": "This volume depends on the supercell, as a larger one changed it by -0.5 Å³ in r²SCAN, or 8% of the host's volume per atom."}, {"member": "β-Si3N4", "HSE06": 3.6, "DD-r²SCAN": 3.7}]}]}